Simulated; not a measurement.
{"formula": "Y3Rh7P2", "space_group": "Cmmm", "property": "Bader charges", "method": {"name": "r²SCAN, with Bader's analysis of the density", "program": "our DFT code", "known_error": "In our tests on over 100 crystals, our DFT code's and VASP's mean charges of an element differed by 0.01 e in the median, and by about 0.3 e at most, in perchlorates, where our DFT code's match a calculation with all the electrons."}, "notes": ["Sites are numbered by element in the order of the structure's list, and are given only where an element's atoms differ by 0.05 e or more.", "A Bader charge is not an oxidation state: in a salt it's usually smaller, and in an alloy it also counts how the atoms share the space.", "Our own script averages the atoms' charges, and gives any maximum of the density on a bond between two like atoms of a non-metal or metalloid to those atoms.", "Electrons between the atoms, as in an electride, count as an atom's unless the density has a maximum there."], "structure": {"cell": {"a": 4.036, "b": 24.931, "c": 4.009}, "sites": [["Y", "2a", 0, 0, 0], ["Y", "4i", 0, 0.1791, 0], ["Rh", "2c", 0.5, 0, 0.5], ["Rh", "4i", 0, 0.4149, 0], ["Rh", "4j", 0, 0.085, 0.5], ["Rh", "4j", 0, 0.2801, 0.5], ["P", "4j", 0, 0.3704, 0.5]], "relaxed_in": "r²SCAN", "starting_structure": "a guess, made by putting other elements into another crystal's structure, and relaxing or resizing it with learned potentials"}, "values": {"mean_charges_e": {"Y": 1.77, "Rh": -0.69, "P": -0.24}, "charges_of_unlike_sites_e": {"Y1": 1.68, "Y2": 1.82, "Rh1": -0.67, "Rh2": -0.54, "Rh3": -0.54, "Rh4": -1.02}, "mean_basin_volumes_Å3": {"Y": 13.9, "Rh": 18.9, "P": 13.7}}, "ground_state": {"method": "r²SCAN", "program": "our DFT code", "energy_above_hull_meV_per_atom": 0, "magnetic_order": "none"}, "run_times": {"this_property": ["Our DFT code, r²SCAN single point with Bader charges (12 atoms, 528 k-points): 17 s on 16 vCPUs (AMD EPYC)."]}}